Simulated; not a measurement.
{"material": "F-43m GaSb(100) on Pbcn Rh₂S₃(100)", "family": "junctions of semiconductors and insulators", "design": {"substrate": "Rh2S3", "film": "GaSb", "fit": 1}, "method": "One abrupt interface between two stoichiometric slabs in vacuum, at 0 K, with the film strained to the substrate. Indices are on the axes of each space group's standard setting. Each crystal was relaxed beforehand in r²SCAN+rVV10 in VASP. The learned potential PET-MAD ranked its faces and endings, and with D3 chose the arrangement, and but for magnetic metals and some other magnets set the film's thinning and inner displacements and each slab's far face, which DFT holds as they are. r²SCAN+rVV10 in our DFT code (PAW, 480 eV, dipole correction) relaxed up to 6 Å on each side of the interface, and the same atoms of each slab alone, for up to three pairs of endings. The values are those of the pair with the highest work of separation less the cost of its two cuts, which is the potential's less what the bare slabs gain in DFT. Band edges are those of the unstrained bulk crystals in HSE06, plus any spin–orbit shift from r²SCAN in VASP, lined up by the atoms' potentials in each slab's middle, and followed to the interface along any field there.", "check_against_measurements": {"summary": "The valence offsets were compared with published measurements on 103 pairs, whatever face was measured, and the conduction offsets on 40, many of them derived from measured gaps. They were 0.91 and 0.93 eV off (root mean square). Half of the valence offsets were within 0.38 eV, but 19 missed by over 1 eV, and the worst by 3.9 eV. Sorted afterwards, those with a face that is said to be made neutral by a partly filled plane, or with a warning of a field, did no better than predicting no change, and those with a gap of over 6 eV were about 1.2 eV off. The work and the dipole are unchecked. About a fifth of the library was added after this comparison: most of its magnets, ordered alloys and semimetals, every crystal of over 24 atoms, and those with Pr, Nd or a noble gas.", "properties": {"valence offset": {"bar": "missed, with a mean error in a change of 0.92 eV, against a bar of 0.35 and 1.76 for predicting no change", "least_change_taken_as_resolved": "0.95 eV"}, "conduction offset": {"bar": "missed, with a mean error in a change of 0.70 eV, against a bar of 0.35 and 1.42 for predicting no change", "least_change_taken_as_resolved": "0.95 eV"}}}, "known_limit": "Our DFT code often warns that a k-mesh, which is shifted off Γ, lacks the crystal's symmetry. For 107 bulk crystals with that warning, the HSE06 gaps were within 0.1 eV of VASP's. Its effect on the slabs is untested.", "warnings": ["Nothing tests how far the two crystals would react in time, or whether this interface could be grown. Other faces, endings or oxygen contents can give very different values."], "caution": "Some of these results are doubtful; see the notes after them.", "substrate": {"formula": "Rh2S3", "space_group": "Pbcn", "lattice_lengths_A": [8.486, 5.989, 6.145], "face": "(100)", "cells_in_the_ending": 1, "outer_planes_before_relaxing": "S₂, Rh₂ at 0.4 Å, S₂ at 1.3 Å, Rh₂ at 2.2 Å", "on_the_relaxed_bare_face": "each element's outermost atom lies at a depth of 0.0 Å for S and 0.5 Å for Rh", "hse06_gap_eV": 1.14, "r2scan_rvv10_gap_without_spin_orbit_coupling_eV": 0.46, "spin_orbit_coupling_included": true, "bare_ionisation_energy_eV": 5.7, "bare_electron_affinity_eV": 4.55}, "film": {"formula": "GaSb", "space_group": "F-43m", "lattice_lengths_A": [6.11, 6.11, 6.11], "face": "(100)", "cells_in_the_ending": 2, "outer_planes_before_relaxing": "Ga, Sb₂ at 1.5 Å", "on_the_relaxed_bare_face": "each element's outermost atom lies at a depth of 0.0 Å for Ga and 0.1 Å for Sb", "note": "The lattice lengths are the unstrained crystal's, and the bare levels the strained film's.", "hse06_gap_eV": 0.61, "r2scan_rvv10_gap_without_spin_orbit_coupling_eV": 0.49, "spin_orbit_coupling_included": true, "bare_ionisation_energy_eV": 4.31, "bare_electron_affinity_eV": 3.69}, "fit": "2 cells of GaSb(100) on 1 of Rh₂S₃(100), with [001] along [010], in 36.8 Å² and 92 atoms; the film is strained by +0.6% and −2.0% in the plane and +0.9% along its normal", "values": {"valence_offset_eV": 0.54, "conduction_offset_eV": 0.01, "work_of_separation_J_per_m2": 1.45, "shortest_distance_across_A": 2.45, "interface_dipole_eV": -0.85, "alignment": "between types I and II, as the two conduction edges are nearly level"}, "standard_errors": {}, "definitions": {"valence_offset_eV": "The film's valence edge less the substrate's.", "conduction_offset_eV": "The film's conduction edge less the substrate's.", "work_of_separation_J_per_m2": "The energy to part the interface into two relaxed slabs, with the film still strained.", "shortest_distance_across_A": "The shortest distance between an atom of the substrate and one of the film.", "interface_dipole_eV": "How far joining raises the film's levels against the substrate's, from where a common vacuum level puts them."}, "search": ["the learned potential PET-MAD, with D3's dispersion, relaxed 32 placings of 2 pairs of endings, and has a work of separation of 1.31 J/m² for this one", "Rh₂S₃ ends, before relaxing and in one cell of its face, in S₂, Rh₂ at 0.4 Å, S₂ at 1.3 Å, Rh₂ at 2.2 Å", "GaSb(100) is made neutral by a partly filled outer plane, and ends, before relaxing and in 2 cells of its face, in Ga, Sb₂ at 1.5 Å"], "other_endings": ["in the same DFT with GaSb ending in Sb, Ga₂ at 1.5 Å, which ranks 0.21 J/m² behind: valence offset +0.59 eV, conduction offset +0.06 eV, dipole −0.18 eV and work of separation 1.47 J/m², with a bare ionisation energy of 4.93 eV for GaSb and Ga–S nearest across (its joined cell's furthest atom, of S, moved 1.16 Å; less sure, for a field in a slab, next to no gap in the joined cell and states deep in a bare slab's gap)"], "bonding": "shortest distance across 2.45 Å (Ga–S, the film's atom first); contacts within 1.17 times their covalent radii and 0.7 Å of both atoms' shortest: Ga–S 5.4 per nm² at 2.45 Å, Sb–Rh 5.4 per nm² at 2.66–2.68 Å, Ga–Rh 2.7 per nm² at 3.06 Å", "structure": {"cell_A": [[5.989, 0.0, 0.0], [0.0, 6.145, 0.0], [0.0, 0.0, 61.44]], "symbols": "S S Rh Rh S S Rh Rh S S S S Rh Rh S S Rh Rh S S S S Rh Rh S S Rh Rh S S S S Rh Rh S S Rh Rh S S S S Rh Rh S S Rh Rh S S S S Rh Rh S S Rh Rh S S Ga Sb Sb Ga Ga Sb Sb Ga Ga Sb Sb Ga Ga Sb Sb Ga Ga Sb Sb Ga Ga Sb Sb Ga Ga Sb Sb Ga Ga Sb Sb Ga", "substrate_atoms": 60, "positions_from_the_learned_potential_A": [[3.63, 0.63, 6.85], [2.35, 3.71, 6.85], [4.38, 2.78, 7.37], [1.6, 5.85, 7.37], [0.33, 1.49, 8.09], [5.65, 4.56, 8.09], [1.5, 3.26, 9.06], [4.49, 0.19, 9.06], [2.37, 5.47, 9.48], [3.62, 2.39, 9.48], [0.65, 2.42, 11.09], [5.33, 5.49, 11.09], [1.48, 0.2, 11.47], [4.51, 3.27, 11.47], [2.71, 4.61, 12.38], [3.28, 1.54, 12.38], [4.5, 5.94, 13.28], [1.49, 2.87, 13.28], [5.34, 3.73, 13.67], [0.65, 0.65, 13.67], [3.65, 0.65, 15.33], [2.34, 3.73, 15.33], [4.48, 2.87, 15.72], [1.51, 5.94, 15.72], [0.29, 1.54, 16.62], [5.7, 4.61, 16.62], [1.51, 3.27, 17.53], [4.48, 0.2, 17.53], [2.34, 5.49, 17.91], [3.65, 2.42, 17.91], [0.65, 2.42, 19.58], [5.34, 5.49, 19.58], [1.49, 0.2, 19.96], [4.5, 3.27, 19.96], [2.71, 4.61, 20.86], [3.28, 1.54, 20.86], [4.5, 5.94, 21.77], [1.49, 2.87, 21.77], [5.34, 3.73, 22.15], [0.65, 0.65, 22.15], [3.65, 0.65, 23.82], [2.34, 3.73, 23.82], [4.48, 2.87, 24.2], [1.51, 5.94, 24.2], [0.29, 1.54, 25.11], [5.7, 4.61, 25.11], [1.51, 3.26, 26.02], [4.48, 0.19, 26.01], [2.34, 5.48, 26.39], [3.65, 2.42, 26.41], [0.66, 2.42, 28.04], [5.3, 5.47, 28.03], [1.47, 0.17, 28.41], [4.49, 3.26, 28.43], [2.67, 4.55, 29.39], [3.28, 1.49, 29.36], [4.47, 5.88, 30.26], [1.48, 2.77, 30.28], [5.26, 3.63, 30.73], [0.63, 0.6, 30.55], [3.13, 1.51, 54.59], [4.87, 3.28, 54.47], [1.39, 5.87, 54.47], [3.12, 4.57, 52.86], [0.13, 1.5, 52.85], [4.61, 6.11, 51.27], [1.64, 3.03, 51.27], [3.12, 1.49, 49.74], [0.13, 4.57, 49.74], [4.62, 3.03, 48.2], [1.63, 6.1, 48.2], [3.12, 4.57, 46.66], [0.13, 1.49, 46.66], [4.62, 6.1, 45.12], [1.63, 3.03, 45.12], [3.12, 1.49, 43.58], [0.13, 4.57, 43.58], [4.62, 3.03, 42.04], [1.63, 6.1, 42.04], [3.12, 4.57, 40.5], [0.13, 1.49, 40.5], [4.62, 6.1, 38.96], [1.63, 3.03, 38.96], [3.12, 1.49, 37.42], [0.13, 4.57, 37.42], [4.68, 3.04, 35.87], [1.57, 6.1, 35.87], [3.15, 4.6, 34.37], [0.13, 1.51, 34.23], [4.11, 0.36, 32.83], [2.13, 2.65, 32.85], [0.61, 5.0, 32.23]], "relaxed_positions_A": [[3.63, 0.63, 6.85], [2.35, 3.71, 6.85], [4.38, 2.78, 7.37], [1.6, 5.85, 7.37], [0.33, 1.49, 8.09], [5.65, 4.56, 8.09], [1.5, 3.26, 9.06], [4.49, 0.19, 9.06], [2.37, 5.47, 9.48], [3.62, 2.39, 9.48], [0.65, 2.42, 11.09], [5.33, 5.49, 11.09], [1.48, 0.2, 11.47], [4.51, 3.27, 11.47], [2.71, 4.61, 12.38], [3.28, 1.54, 12.38], [4.5, 5.94, 13.28], [1.49, 2.87, 13.28], [5.34, 3.73, 13.67], [0.65, 0.65, 13.67], [3.65, 0.65, 15.33], [2.34, 3.73, 15.33], [4.48, 2.87, 15.72], [1.51, 5.94, 15.72], [0.29, 1.54, 16.62], [5.7, 4.61, 16.62], [1.51, 3.27, 17.53], [4.48, 0.2, 17.53], [2.34, 5.49, 17.91], [3.65, 2.42, 17.91], [0.65, 2.42, 19.58], [5.34, 5.49, 19.58], [1.49, 0.2, 19.96], [4.5, 3.27, 19.96], [2.71, 4.61, 20.86], [3.28, 1.54, 20.86], [4.5, 5.94, 21.77], [1.49, 2.87, 21.77], [5.34, 3.73, 22.15], [0.65, 0.65, 22.15], [3.65, 0.65, 23.82], [2.34, 3.73, 23.82], [4.48, 2.87, 24.2], [1.51, 5.94, 24.2], [0.29, 1.54, 25.11], [5.7, 4.61, 25.11], [1.51, 3.27, 26.01], [4.48, 0.2, 26.01], [2.34, 5.48, 26.4], [3.64, 2.41, 26.41], [0.65, 2.43, 28.04], [5.31, 5.47, 28.03], [1.48, 0.18, 28.43], [4.48, 3.27, 28.45], [2.68, 4.57, 29.43], [3.28, 1.5, 29.38], [4.49, 5.9, 30.25], [1.48, 2.78, 30.28], [5.29, 3.65, 30.74], [0.62, 0.63, 30.56], [3.13, 1.49, 54.58], [4.87, 3.26, 54.47], [1.39, 5.85, 54.46], [3.12, 4.55, 52.85], [0.13, 1.48, 52.85], [4.61, 6.09, 51.27], [1.64, 3.01, 51.27], [3.12, 1.48, 49.74], [0.13, 4.55, 49.74], [4.62, 3.01, 48.2], [1.63, 6.08, 48.2], [3.12, 4.55, 46.66], [0.13, 1.48, 46.66], [4.62, 6.08, 45.11], [1.63, 3.01, 45.11], [3.12, 1.48, 43.57], [0.13, 4.55, 43.57], [4.62, 3.01, 42.03], [1.63, 6.08, 42.03], [3.12, 4.55, 40.49], [0.13, 1.48, 40.49], [4.62, 6.08, 38.95], [1.63, 3.01, 38.95], [3.12, 1.48, 37.41], [0.13, 4.55, 37.41], [4.69, 3.01, 35.88], [1.57, 6.07, 35.87], [3.17, 4.57, 34.4], [0.12, 1.48, 34.23], [4.07, 0.37, 32.82], [2.13, 2.63, 32.86], [0.61, 5.03, 32.28]], "largest_force_eV_per_A": 0.048}, "notes_on_the_results": {"warnings": ["GaSb's bare levels, and so the dipole, are those of its partly filled plane, and may be far from a real surface's. So may the line-up, where the crystals hardly bond.", "The joined cell has rearranged, moving an atom of Ga in GaSb by 1.2 Å, and another search could end elsewhere.", "Alone, the slab of GaSb has rearranged, moving an atom of Ga by 1.3 Å. Its bare levels are that slab's, and the work is measured against it."]}, "run_times": ["structure search with the learned potential PET-MAD and D3 (92 atoms): 169 s on 16 vCPUs (Intel Xeon).", "r²SCAN+rVV10 potentials and edges of a bulk crystal in our DFT code, 2 runs (2 to 20 atoms): 4 to 7 s each on 16 vCPUs (AMD EPYC).", "HSE06 band edges of a bulk crystal in our DFT code (20 atoms): 10 s on 60 vCPUs (AMD EPYC).", "HSE06 band edges of a bulk crystal in our DFT code (2 atoms): 8 s on 16 vCPUs (AMD EPYC).", "r²SCAN+rVV10 relaxation of a slab in our DFT code, 5 runs (32 to 92 atoms): 60 to 339 s each on 16 vCPUs (AMD EPYC).", "r²SCAN+rVV10 single point of a slab in our DFT code, 5 runs (32 to 92 atoms): 19 to 139 s each on 16 vCPUs (AMD EPYC, Intel Xeon)."]}